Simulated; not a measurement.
{"series": "Thermal ALD on Ti₅Si₃(0001) with SiH2Cl2", "what_changes": "the metal's precursor", "about": "These values are gathered from the members' own records, and the series may have further members that aren't given here. A pair of members is compared in the methods that have both. The methods disagree on it if two put it in opposite orders, each by more than any stated margin, and it's otherwise too close to tell if one is within that margin. Signs are counted likewise. A percentage is null where the mean size is within the margin. Agreement between methods doesn't show that they're right.", "quantities": [{"quantity": "the lowest temperature at which the precursor by itself goes on depositing its metal, or a carbide, nitride, oxide or phosphide of it, in K", "methods_and_checks": ["Our own mean-field simulations of thermal ALD on one face of the film, every 25 °C from 50 to 650 °C, with rate constants from plane-wave DFT: rev-vdW-DF2's structures and vibrations, and each functional's single points. Doses are 10 Pa of the precursor for 2 s and 100 Pa of each co-reactant for 10 s. optB88-vdW is close kin to rev-vdW-DF2, and RPBE has no dispersion, which can give a molecule a false barrier to landing. The model has only the film's own surface and buries free carbon only where a quantity says so, so it can miss the decomposition that ends a real window. It assumes that by-products never return, so that an uphill cycle can run, that a dose of Si or B limits itself, and that just one layer of a compound film can react in a cycle, and mixes freely. It also assumes that H and a co-reactant's own species don't crowd the precursor's, though in DFT's layers they do. Many windows rest on that, so a note gives rev-vdW-DF2's value with shared crowding where it differs. Each cycle has its own list of steps, whose choice can change a carbon-bearing precursor's growth hundreds of times, and decide whether there is any. A full layer can jam, since a step's products need their whole size in it, which can give a false lack of growth. Growth can be very sensitive to those sizes: making one residue 7% smaller cut one cycle's a hundredfold, and giving fragments that differ only in H their own sizes, in place of one, moved some onsets by over 200 K, in several functionals alike. Growth counts as the film's where it's near its composition, the precursor doesn't go on depositing with its residues, and no one foreign solid stays favoured, with over one atom a nm² of its foreign elements on the face, through all the doses (in unlimited growth, the precursor's) of the last cycle, or of most of the last ones where they swing. One usually is after some dose, so a real film may be impure. Growth doesn't count as self-limited where a longer dose of the precursor, or of a co-reactant with Al or Zn, was found to raise the deposit steeply, to several layers. All four functionals put every checked deposition from a halide, a carbonyl or RuO4 too far uphill, by about half of its enthalpy's mean size, so a lack of growth, or etching, may be false even where they agree. This model missed our pass mark against published processes (70% of each outcome right, and temperatures within 50 K, better than guessing their median and 75% in order). So did an earlier version, whose cases guided its changes. It ran at its own doses, on flat faces, and is fitted to no case, but wasn't built blind to any. Growth counted, self-limited or not, at any temperature that the paper tried, unless one foreign solid stayed favoured. The figures are rev-vdW-DF2's. Its new cases are too few for a pass. Of 6 processes that grew the metal, it grew it in 3, but all of those are just old cases with one more dose. In 6 that grew an oxide or a nitride, it grew no metal, but nothing else either. For 7 precursors, its temperatures of decomposition were a mean 219 K from the published ones (42% of the absolute temperature; +162 K with its sign), or 120 K (23%; +40 K) if their carbon can become graphite, against 85 K for guessing their median. Many of the published ones are only upper bounds, and one is disputed. On the old cases, which are no test of the changes, it grew the metal in 19 of the 24 that did (RPBE in 4, and rev-vdW-DF2 in 2 if every adsorbate crowds every other), and wrongly in 3 of the 11 that didn't. It was off by 78 K (16%; +58 K) in 18 lowest reported temperatures of growth, against 47 K for guessing, and by 267 K (50%; +255 K) in 8 of decomposition, or 126 K (24%; +37 K) with graphite, against 86 K. Temperatures outside 50 to 650 °C count as those ends, and without graphite 9 of the 15 precursors didn't decompose below 650 °C. Most of the processes that grew the metal burn the ligands of Ru, Rh or Ir, and none confirms the model's growth from a chloride, or of a silicide or an aluminide. The model also missed our pass mark on published processes for Co, Cu, Ni, Pt, W and four nitrides, with no silicide or aluminide among them. They were listed beforehand, but the model was then changed after runs on closely related cycles, and a few weren't calculated. In rev-vdW-DF2 it grew the metal in 13 of 15 that did (7 if every adsorbate crowds every other, and 4 in RPBE), though two of those were only a Cu precursor's own decomposition. The count stayed at 13 until more of nitrogen's steps were added, which made it 14, but that came after these results had been seen, so the gain is no test. It grew the metal in just 2 of 12 more that had been set aside as poorer tests. It grew a conducting nitride in 2 of 10 that did, and only from 450 °C. Of 28 that gave an oxide, another nitride or nothing, it wrongly grew the conductor in 11 (4 with that crowding), and nothing in 14. With O₂ or O₃ as the only co-reactant, all 12 processes of Co, Cu, Ni and W really gave oxides, but it gave the metal in 7. It was off by a mean 122 K (23% of the absolute temperature; +89 K with its sign) in 11 lowest reported temperatures of growth, most of all on the nitrides, against 79 K for guessing their median. In 11 temperatures of decomposition, many only bounds and none on Cu or Ni, it was off by 264 K (51%; +264 K), or 135 K (26%; +84 K) with graphite, against 66 K. Those figures count as 650 °C the 2 that didn't grow below that, and the 7 that didn't decompose (1 with graphite)."], "members": [{"member": "Ti(C6H6)2", "note": "No temperature can be given in rev-vdW-DF2, r²SCAN+rVV10 and optB88-vdW. With shared crowding, 523 K. Any metal from the precursor by itself grows at this compound face's rates, though it would soon cover the face, so such growth may be false. The precursor's carbon has no sink in the model's main runs, so any that stays shuts the face, and limits the growth by assumption. A lack of deposition by the precursor alone, or a window's upper end, is therefore no sign that it's stable. In the other limit, if its carbon can also become graphite with no barrier, which may be too easy, the precursor alone still stops up to 650 °C in rev-vdW-DF2. Other residues, or fragments that don't reach bare C, can still shut the face, so that is no sign of stability either. In RPBE the equations couldn't be integrated at some temperatures up to 400 °C, which count as giving no growth.", "RPBE": 398.0}, {"member": "Ti(CH3)2Cp2", "note": "No temperature can be given in rev-vdW-DF2, r²SCAN+rVV10, optB88-vdW and RPBE. In RPBE it may lie at a temperature above 673 K whose equations couldn't be integrated. The precursor's carbon has no sink in the model's main runs, so any that stays shuts the face, and limits the growth by assumption. A lack of deposition by the precursor alone, or a window's upper end, is therefore no sign that it's stable. In the other limit, if its carbon can also become graphite with no barrier, which may be too easy, the precursor alone still stops up to 650 °C in rev-vdW-DF2. Other residues, or fragments that don't reach bare C, can still shut the face, so that is no sign of stability either. In RPBE the equations couldn't be integrated at some temperatures up to 400 °C, which count as giving no growth."}, {"member": "Ti(CH3)Cl3", "note": "With shared crowding, 548 K. Any metal from the precursor by itself grows at this compound face's rates, though it would soon cover the face, so such growth may be false. The precursor's carbon has no sink in the model's main runs, so any that stays shuts the face, and limits the growth by assumption. A lack of deposition by the precursor alone, or a window's upper end, is therefore no sign that it's stable. In the other limit, if its carbon can also become graphite with no barrier, which may be too easy, the precursor alone first goes on depositing at 425 °C in rev-vdW-DF2. Only bare C atoms and chains become graphite, so any other fragments can jam the face, and delay that by over 100 K. TiCl3 leaves as fast as its vapour pressure in the model allows at 200 °C in r²SCAN+rVV10. That rate is an upper bound, and the pressure can be several powers of ten off, so any etching, onset or end of growth there is unsure. Near or below the simulated amounts of C*, DFT's layers rebuild the face or react, so their saturation is unsure, and a real face may go on reacting.", "rev-vdW-DF2": 798.0, "r²SCAN+rVV10": 773.0, "optB88-vdW": 648.0, "RPBE": 598.0}, {"member": "Ti(CH3CH(CH3)O)4", "note": "No temperature can be given in rev-vdW-DF2, r²SCAN+rVV10, optB88-vdW and RPBE. The precursor's carbon has no sink in the model's main runs, so any that stays shuts the face, and limits the growth by assumption. A lack of deposition by the precursor alone, or a window's upper end, is therefore no sign that it's stable. In the other limit, if its carbon can also become graphite with no barrier, which may be too easy, the precursor alone still stops up to 650 °C in rev-vdW-DF2. Other residues, or fragments that don't reach bare C, can still shut the face, so that is no sign of stability either."}, {"member": "Ti(N(CH3)2)2Cl2", "note": "With shared crowding, 598 K. Any metal from the precursor by itself grows at this compound face's rates, though it would soon cover the face, so such growth may be false. The precursor's carbon has no sink in the model's main runs, so any that stays shuts the face, and limits the growth by assumption. A lack of deposition by the precursor alone, or a window's upper end, is therefore no sign that it's stable. In the other limit, if its carbon can also become graphite with no barrier, which may be too easy, the precursor alone first goes on depositing at 300 °C in rev-vdW-DF2. Only bare C atoms and chains become graphite, so any other fragments can jam the face, and delay that by over 100 K.", "rev-vdW-DF2": 573.0, "r²SCAN+rVV10": 623.0, "optB88-vdW": 598.0, "RPBE": 673.0}, {"member": "Ti(N(CH3)2)4", "note": "No temperature can be given in rev-vdW-DF2, r²SCAN+rVV10, optB88-vdW and RPBE. The precursor's carbon has no sink in the model's main runs, so any that stays shuts the face, and limits the growth by assumption. A lack of deposition by the precursor alone, or a window's upper end, is therefore no sign that it's stable. In the other limit, if its carbon can also become graphite with no barrier, which may be too easy, the precursor alone still stops up to 650 °C in rev-vdW-DF2. Other residues, or fragments that don't reach bare C, can still shut the face, so that is no sign of stability either."}, {"member": "TiCl4", "note": "None up to 923 K in rev-vdW-DF2, r²SCAN+rVV10, optB88-vdW and RPBE. In r²SCAN+rVV10 it may lie at a temperature above 673 K whose equations couldn't be integrated."}, {"member": "TiCpCl3", "note": "No temperature can be given in rev-vdW-DF2, r²SCAN+rVV10, optB88-vdW and RPBE. The precursor's carbon has no sink in the model's main runs, so any that stays shuts the face, and limits the growth by assumption. A lack of deposition by the precursor alone, or a window's upper end, is therefore no sign that it's stable. In the other limit, if its carbon can also become graphite with no barrier, which may be too easy, the precursor alone still stops up to 650 °C in rev-vdW-DF2. Other residues, or fragments that don't reach bare C, can still shut the face, so that is no sign of stability either."}, {"member": "TiF4", "note": "None up to 923 K in rev-vdW-DF2, r²SCAN+rVV10, optB88-vdW and RPBE. TiF3 leaves as fast as its vapour pressure in the model allows at 375 to 400 °C in r²SCAN+rVV10; 325 to 350 °C in optB88-vdW. That rate is an upper bound, and the pressure can be several powers of ten off, so any etching, onset or end of growth there is unsure."}, {"member": "TiI4", "note": "None up to 923 K in rev-vdW-DF2, r²SCAN+rVV10, optB88-vdW and RPBE. In RPBE the equations couldn't be integrated at some temperatures up to 400 °C, which count as giving no growth."}], "agreement": {"margin": 25.0, "all methods but RPBE": {"on_each_member's_sign": {"agree": 2, "disagree": 0}, "on_each_pair's_order": {"agree": 1, "disagree": 0}}, "all methods": {"on_each_member's_sign": {"agree": 2, "disagree": 0}, "on_each_pair's_order": {"agree": 0, "disagree": 1}}, "r²SCAN+rVV10 against rev-vdW-DF2": {"on_each_member's_sign": {"agree": 2, "disagree": 0}, "on_each_pair's_order": {"agree": 1, "disagree": 0}, "mean_difference": 12.5, "mean_absolute_difference_as_percent_of_the_mean_size": 5.5, "mean_absolute_difference_in_changes_between_members_as_percent_of_their_mean_size": 33.3}, "optB88-vdW against rev-vdW-DF2": {"on_each_member's_sign": {"agree": 2, "disagree": 0}, "on_each_pair's_order": {"agree": 1, "disagree": 0}, "mean_difference": -62.5, "mean_absolute_difference_as_percent_of_the_mean_size": 12.8, "mean_absolute_difference_in_changes_between_members_as_percent_of_their_mean_size": 77.8}, "RPBE against rev-vdW-DF2": {"on_each_member's_sign": {"agree": 2, "disagree": 0}, "on_each_pair's_order": {"agree": 0, "disagree": 1}, "mean_difference": -50.0, "mean_absolute_difference_as_percent_of_the_mean_size": 21.9, "mean_absolute_difference_in_changes_between_members_as_percent_of_their_mean_size": 133.3}}}, {"quantity": "the lowest temperature at which one dose of the precursor by itself leaves a C atom a nm² in broken ligands, in K", "methods_and_checks": ["Our own mean-field simulations of thermal ALD on one face of the film, every 25 °C from 50 to 650 °C, with rate constants from plane-wave DFT: rev-vdW-DF2's structures and vibrations, and each functional's single points. Doses are 10 Pa of the precursor for 2 s and 100 Pa of each co-reactant for 10 s. optB88-vdW is close kin to rev-vdW-DF2, and RPBE has no dispersion, which can give a molecule a false barrier to landing. The model has only the film's own surface and buries free carbon only where a quantity says so, so it can miss the decomposition that ends a real window. It assumes that by-products never return, so that an uphill cycle can run, that a dose of Si or B limits itself, and that just one layer of a compound film can react in a cycle, and mixes freely. It also assumes that H and a co-reactant's own species don't crowd the precursor's, though in DFT's layers they do. Many windows rest on that, so a note gives rev-vdW-DF2's value with shared crowding where it differs. Each cycle has its own list of steps, whose choice can change a carbon-bearing precursor's growth hundreds of times, and decide whether there is any. A full layer can jam, since a step's products need their whole size in it, which can give a false lack of growth. Growth can be very sensitive to those sizes: making one residue 7% smaller cut one cycle's a hundredfold, and giving fragments that differ only in H their own sizes, in place of one, moved some onsets by over 200 K, in several functionals alike. Growth counts as the film's where it's near its composition, the precursor doesn't go on depositing with its residues, and no one foreign solid stays favoured, with over one atom a nm² of its foreign elements on the face, through all the doses (in unlimited growth, the precursor's) of the last cycle, or of most of the last ones where they swing. One usually is after some dose, so a real film may be impure. Growth doesn't count as self-limited where a longer dose of the precursor, or of a co-reactant with Al or Zn, was found to raise the deposit steeply, to several layers. All four functionals put every checked deposition from a halide, a carbonyl or RuO4 too far uphill, by about half of its enthalpy's mean size, so a lack of growth, or etching, may be false even where they agree. This model missed our pass mark against published processes (70% of each outcome right, and temperatures within 50 K, better than guessing their median and 75% in order). So did an earlier version, whose cases guided its changes. It ran at its own doses, on flat faces, and is fitted to no case, but wasn't built blind to any. Growth counted, self-limited or not, at any temperature that the paper tried, unless one foreign solid stayed favoured. The figures are rev-vdW-DF2's. Its new cases are too few for a pass. Of 6 processes that grew the metal, it grew it in 3, but all of those are just old cases with one more dose. In 6 that grew an oxide or a nitride, it grew no metal, but nothing else either. For 7 precursors, its temperatures of decomposition were a mean 219 K from the published ones (42% of the absolute temperature; +162 K with its sign), or 120 K (23%; +40 K) if their carbon can become graphite, against 85 K for guessing their median. Many of the published ones are only upper bounds, and one is disputed. On the old cases, which are no test of the changes, it grew the metal in 19 of the 24 that did (RPBE in 4, and rev-vdW-DF2 in 2 if every adsorbate crowds every other), and wrongly in 3 of the 11 that didn't. It was off by 78 K (16%; +58 K) in 18 lowest reported temperatures of growth, against 47 K for guessing, and by 267 K (50%; +255 K) in 8 of decomposition, or 126 K (24%; +37 K) with graphite, against 86 K. Temperatures outside 50 to 650 °C count as those ends, and without graphite 9 of the 15 precursors didn't decompose below 650 °C. Most of the processes that grew the metal burn the ligands of Ru, Rh or Ir, and none confirms the model's growth from a chloride, or of a silicide or an aluminide. The model also missed our pass mark on published processes for Co, Cu, Ni, Pt, W and four nitrides, with no silicide or aluminide among them. They were listed beforehand, but the model was then changed after runs on closely related cycles, and a few weren't calculated. In rev-vdW-DF2 it grew the metal in 13 of 15 that did (7 if every adsorbate crowds every other, and 4 in RPBE), though two of those were only a Cu precursor's own decomposition. The count stayed at 13 until more of nitrogen's steps were added, which made it 14, but that came after these results had been seen, so the gain is no test. It grew the metal in just 2 of 12 more that had been set aside as poorer tests. It grew a conducting nitride in 2 of 10 that did, and only from 450 °C. Of 28 that gave an oxide, another nitride or nothing, it wrongly grew the conductor in 11 (4 with that crowding), and nothing in 14. With O₂ or O₃ as the only co-reactant, all 12 processes of Co, Cu, Ni and W really gave oxides, but it gave the metal in 7. It was off by a mean 122 K (23% of the absolute temperature; +89 K with its sign) in 11 lowest reported temperatures of growth, most of all on the nitrides, against 79 K for guessing their median. In 11 temperatures of decomposition, many only bounds and none on Cu or Ni, it was off by 264 K (51%; +264 K), or 135 K (26%; +84 K) with graphite, against 66 K. Those figures count as 650 °C the 2 that didn't grow below that, and the 7 that didn't decompose (1 with graphite)."], "members": [{"member": "Ti(C6H6)2", "note": "Perhaps lower in rev-vdW-DF2, r²SCAN+rVV10, optB88-vdW and RPBE. Any metal from the precursor by itself grows at this compound face's rates, though it would soon cover the face, so such growth may be false. The precursor's carbon has no sink in the model's main runs, so any that stays shuts the face, and limits the growth by assumption. A lack of deposition by the precursor alone, or a window's upper end, is therefore no sign that it's stable. In the other limit, if its carbon can also become graphite with no barrier, which may be too easy, the precursor alone still stops up to 650 °C in rev-vdW-DF2. Other residues, or fragments that don't reach bare C, can still shut the face, so that is no sign of stability either. In RPBE the equations couldn't be integrated at some temperatures up to 400 °C, which count as giving no growth.", "rev-vdW-DF2": 323.0, "r²SCAN+rVV10": 323.0, "optB88-vdW": 323.0, "RPBE": 323.0}, {"member": "Ti(CH3)2Cp2", "note": "None up to 923 K in RPBE. Perhaps lower in rev-vdW-DF2, r²SCAN+rVV10 and optB88-vdW. In RPBE it may lie at a temperature above 673 K whose equations couldn't be integrated. With shared crowding, 348 K. The precursor's carbon has no sink in the model's main runs, so any that stays shuts the face, and limits the growth by assumption. A lack of deposition by the precursor alone, or a window's upper end, is therefore no sign that it's stable. In the other limit, if its carbon can also become graphite with no barrier, which may be too easy, the precursor alone still stops up to 650 °C in rev-vdW-DF2. Other residues, or fragments that don't reach bare C, can still shut the face, so that is no sign of stability either. In RPBE the equations couldn't be integrated at some temperatures up to 400 °C, which count as giving no growth.", "rev-vdW-DF2": 323.0, "r²SCAN+rVV10": 323.0, "optB88-vdW": 323.0}, {"member": "Ti(CH3)Cl3", "note": "Perhaps lower in rev-vdW-DF2, r²SCAN+rVV10, optB88-vdW and RPBE. Any metal from the precursor by itself grows at this compound face's rates, though it would soon cover the face, so such growth may be false. The precursor's carbon has no sink in the model's main runs, so any that stays shuts the face, and limits the growth by assumption. A lack of deposition by the precursor alone, or a window's upper end, is therefore no sign that it's stable. In the other limit, if its carbon can also become graphite with no barrier, which may be too easy, the precursor alone first goes on depositing at 425 °C in rev-vdW-DF2. Only bare C atoms and chains become graphite, so any other fragments can jam the face, and delay that by over 100 K. TiCl3 leaves as fast as its vapour pressure in the model allows at 200 °C in r²SCAN+rVV10. That rate is an upper bound, and the pressure can be several powers of ten off, so any etching, onset or end of growth there is unsure. Near or below the simulated amounts of C*, DFT's layers rebuild the face or react, so their saturation is unsure, and a real face may go on reacting.", "rev-vdW-DF2": 323.0, "r²SCAN+rVV10": 323.0, "optB88-vdW": 323.0, "RPBE": 323.0}, {"member": "Ti(CH3CH(CH3)O)4", "note": "None up to 923 K in RPBE. Perhaps lower in rev-vdW-DF2, r²SCAN+rVV10 and optB88-vdW. The precursor's carbon has no sink in the model's main runs, so any that stays shuts the face, and limits the growth by assumption. A lack of deposition by the precursor alone, or a window's upper end, is therefore no sign that it's stable. In the other limit, if its carbon can also become graphite with no barrier, which may be too easy, the precursor alone still stops up to 650 °C in rev-vdW-DF2. Other residues, or fragments that don't reach bare C, can still shut the face, so that is no sign of stability either.", "rev-vdW-DF2": 323.0, "r²SCAN+rVV10": 323.0, "optB88-vdW": 323.0}, {"member": "Ti(N(CH3)2)2Cl2", "note": "Perhaps lower in rev-vdW-DF2, r²SCAN+rVV10, optB88-vdW and RPBE. Any metal from the precursor by itself grows at this compound face's rates, though it would soon cover the face, so such growth may be false. The precursor's carbon has no sink in the model's main runs, so any that stays shuts the face, and limits the growth by assumption. A lack of deposition by the precursor alone, or a window's upper end, is therefore no sign that it's stable. In the other limit, if its carbon can also become graphite with no barrier, which may be too easy, the precursor alone first goes on depositing at 300 °C in rev-vdW-DF2. Only bare C atoms and chains become graphite, so any other fragments can jam the face, and delay that by over 100 K.", "rev-vdW-DF2": 323.0, "r²SCAN+rVV10": 323.0, "optB88-vdW": 323.0, "RPBE": 323.0}, {"member": "Ti(N(CH3)2)4", "note": "None up to 923 K in RPBE. Perhaps lower in rev-vdW-DF2, r²SCAN+rVV10 and optB88-vdW. The precursor's carbon has no sink in the model's main runs, so any that stays shuts the face, and limits the growth by assumption. A lack of deposition by the precursor alone, or a window's upper end, is therefore no sign that it's stable. In the other limit, if its carbon can also become graphite with no barrier, which may be too easy, the precursor alone still stops up to 650 °C in rev-vdW-DF2. Other residues, or fragments that don't reach bare C, can still shut the face, so that is no sign of stability either.", "rev-vdW-DF2": 323.0, "r²SCAN+rVV10": 323.0, "optB88-vdW": 323.0}, {"member": "TiCpCl3", "note": "Perhaps lower in rev-vdW-DF2, r²SCAN+rVV10, optB88-vdW and RPBE. The precursor's carbon has no sink in the model's main runs, so any that stays shuts the face, and limits the growth by assumption. A lack of deposition by the precursor alone, or a window's upper end, is therefore no sign that it's stable. In the other limit, if its carbon can also become graphite with no barrier, which may be too easy, the precursor alone still stops up to 650 °C in rev-vdW-DF2. Other residues, or fragments that don't reach bare C, can still shut the face, so that is no sign of stability either.", "rev-vdW-DF2": 323.0, "r²SCAN+rVV10": 323.0, "optB88-vdW": 323.0, "RPBE": 323.0}], "agreement": {"margin": 25.0, "all methods but RPBE": {"on_each_member's_sign": {"agree": 7, "disagree": 0}, "on_each_pair's_order": {"agree": 0, "disagree": 0, "too_close_to_tell": 21}}, "all methods": {"on_each_member's_sign": {"agree": 7, "disagree": 0}, "on_each_pair's_order": {"agree": 0, "disagree": 0, "too_close_to_tell": 21}}, "r²SCAN+rVV10 against rev-vdW-DF2": {"on_each_member's_sign": {"agree": 7, "disagree": 0}, "on_each_pair's_order": {"agree": 0, "disagree": 0, "too_close_to_tell": 21}, "mean_difference": 0.0, "mean_absolute_difference_as_percent_of_the_mean_size": 0.0, "mean_absolute_difference_in_changes_between_members_as_percent_of_their_mean_size": null}, "optB88-vdW against rev-vdW-DF2": {"on_each_member's_sign": {"agree": 7, "disagree": 0}, "on_each_pair's_order": {"agree": 0, "disagree": 0, "too_close_to_tell": 21}, "mean_difference": 0.0, "mean_absolute_difference_as_percent_of_the_mean_size": 0.0, "mean_absolute_difference_in_changes_between_members_as_percent_of_their_mean_size": null}, "RPBE against rev-vdW-DF2": {"on_each_member's_sign": {"agree": 4, "disagree": 0}, "on_each_pair's_order": {"agree": 0, "disagree": 0, "too_close_to_tell": 6}, "mean_difference": 0.0, "mean_absolute_difference_as_percent_of_the_mean_size": 0.0, "mean_absolute_difference_in_changes_between_members_as_percent_of_their_mean_size": null}}}, {"quantity": "the lowest temperature at which the precursor by itself goes on depositing if its carbon can also become graphite with no barrier, in K", "methods_and_checks": ["Our own mean-field simulations of thermal ALD on one face of the film, every 25 °C from 50 to 650 °C, with rate constants from plane-wave DFT: rev-vdW-DF2's structures and vibrations, and each functional's single points. Doses are 10 Pa of the precursor for 2 s and 100 Pa of each co-reactant for 10 s. optB88-vdW is close kin to rev-vdW-DF2, and RPBE has no dispersion, which can give a molecule a false barrier to landing. The model has only the film's own surface and buries free carbon only where a quantity says so, so it can miss the decomposition that ends a real window. It assumes that by-products never return, so that an uphill cycle can run, that a dose of Si or B limits itself, and that just one layer of a compound film can react in a cycle, and mixes freely. It also assumes that H and a co-reactant's own species don't crowd the precursor's, though in DFT's layers they do. Many windows rest on that, so a note gives rev-vdW-DF2's value with shared crowding where it differs. Each cycle has its own list of steps, whose choice can change a carbon-bearing precursor's growth hundreds of times, and decide whether there is any. A full layer can jam, since a step's products need their whole size in it, which can give a false lack of growth. Growth can be very sensitive to those sizes: making one residue 7% smaller cut one cycle's a hundredfold, and giving fragments that differ only in H their own sizes, in place of one, moved some onsets by over 200 K, in several functionals alike. Growth counts as the film's where it's near its composition, the precursor doesn't go on depositing with its residues, and no one foreign solid stays favoured, with over one atom a nm² of its foreign elements on the face, through all the doses (in unlimited growth, the precursor's) of the last cycle, or of most of the last ones where they swing. One usually is after some dose, so a real film may be impure. Growth doesn't count as self-limited where a longer dose of the precursor, or of a co-reactant with Al or Zn, was found to raise the deposit steeply, to several layers. All four functionals put every checked deposition from a halide, a carbonyl or RuO4 too far uphill, by about half of its enthalpy's mean size, so a lack of growth, or etching, may be false even where they agree. This model missed our pass mark against published processes (70% of each outcome right, and temperatures within 50 K, better than guessing their median and 75% in order). So did an earlier version, whose cases guided its changes. It ran at its own doses, on flat faces, and is fitted to no case, but wasn't built blind to any. Growth counted, self-limited or not, at any temperature that the paper tried, unless one foreign solid stayed favoured. The figures are rev-vdW-DF2's. Its new cases are too few for a pass. Of 6 processes that grew the metal, it grew it in 3, but all of those are just old cases with one more dose. In 6 that grew an oxide or a nitride, it grew no metal, but nothing else either. For 7 precursors, its temperatures of decomposition were a mean 219 K from the published ones (42% of the absolute temperature; +162 K with its sign), or 120 K (23%; +40 K) if their carbon can become graphite, against 85 K for guessing their median. Many of the published ones are only upper bounds, and one is disputed. On the old cases, which are no test of the changes, it grew the metal in 19 of the 24 that did (RPBE in 4, and rev-vdW-DF2 in 2 if every adsorbate crowds every other), and wrongly in 3 of the 11 that didn't. It was off by 78 K (16%; +58 K) in 18 lowest reported temperatures of growth, against 47 K for guessing, and by 267 K (50%; +255 K) in 8 of decomposition, or 126 K (24%; +37 K) with graphite, against 86 K. Temperatures outside 50 to 650 °C count as those ends, and without graphite 9 of the 15 precursors didn't decompose below 650 °C. Most of the processes that grew the metal burn the ligands of Ru, Rh or Ir, and none confirms the model's growth from a chloride, or of a silicide or an aluminide. The model also missed our pass mark on published processes for Co, Cu, Ni, Pt, W and four nitrides, with no silicide or aluminide among them. They were listed beforehand, but the model was then changed after runs on closely related cycles, and a few weren't calculated. In rev-vdW-DF2 it grew the metal in 13 of 15 that did (7 if every adsorbate crowds every other, and 4 in RPBE), though two of those were only a Cu precursor's own decomposition. The count stayed at 13 until more of nitrogen's steps were added, which made it 14, but that came after these results had been seen, so the gain is no test. It grew the metal in just 2 of 12 more that had been set aside as poorer tests. It grew a conducting nitride in 2 of 10 that did, and only from 450 °C. Of 28 that gave an oxide, another nitride or nothing, it wrongly grew the conductor in 11 (4 with that crowding), and nothing in 14. With O₂ or O₃ as the only co-reactant, all 12 processes of Co, Cu, Ni and W really gave oxides, but it gave the metal in 7. It was off by a mean 122 K (23% of the absolute temperature; +89 K with its sign) in 11 lowest reported temperatures of growth, most of all on the nitrides, against 79 K for guessing their median. In 11 temperatures of decomposition, many only bounds and none on Cu or Ni, it was off by 264 K (51%; +264 K), or 135 K (26%; +84 K) with graphite, against 66 K. Those figures count as 650 °C the 2 that didn't grow below that, and the 7 that didn't decompose (1 with graphite)."], "members": [{"member": "Ti(C6H6)2", "note": "No temperature can be given in rev-vdW-DF2, r²SCAN+rVV10 and optB88-vdW. With shared crowding, 523 K. Any metal from the precursor by itself grows at this compound face's rates, though it would soon cover the face, so such growth may be false. The precursor's carbon has no sink in the model's main runs, so any that stays shuts the face, and limits the growth by assumption. A lack of deposition by the precursor alone, or a window's upper end, is therefore no sign that it's stable. In the other limit, if its carbon can also become graphite with no barrier, which may be too easy, the precursor alone still stops up to 650 °C in rev-vdW-DF2. Other residues, or fragments that don't reach bare C, can still shut the face, so that is no sign of stability either. In RPBE the equations couldn't be integrated at some temperatures up to 400 °C, which count as giving no growth.", "RPBE": 398.0}, {"member": "Ti(CH3)2Cp2", "note": "No temperature can be given in rev-vdW-DF2, r²SCAN+rVV10, optB88-vdW and RPBE. In RPBE it may lie at a temperature above 673 K whose equations couldn't be integrated. The precursor's carbon has no sink in the model's main runs, so any that stays shuts the face, and limits the growth by assumption. A lack of deposition by the precursor alone, or a window's upper end, is therefore no sign that it's stable. In the other limit, if its carbon can also become graphite with no barrier, which may be too easy, the precursor alone still stops up to 650 °C in rev-vdW-DF2. Other residues, or fragments that don't reach bare C, can still shut the face, so that is no sign of stability either. In RPBE the equations couldn't be integrated at some temperatures up to 400 °C, which count as giving no growth."}, {"member": "Ti(CH3)Cl3", "note": "With shared crowding, 548 K. Any metal from the precursor by itself grows at this compound face's rates, though it would soon cover the face, so such growth may be false. The precursor's carbon has no sink in the model's main runs, so any that stays shuts the face, and limits the growth by assumption. A lack of deposition by the precursor alone, or a window's upper end, is therefore no sign that it's stable. In the other limit, if its carbon can also become graphite with no barrier, which may be too easy, the precursor alone first goes on depositing at 425 °C in rev-vdW-DF2. Only bare C atoms and chains become graphite, so any other fragments can jam the face, and delay that by over 100 K. TiCl3 leaves as fast as its vapour pressure in the model allows at 200 °C in r²SCAN+rVV10. That rate is an upper bound, and the pressure can be several powers of ten off, so any etching, onset or end of growth there is unsure. Near or below the simulated amounts of C*, DFT's layers rebuild the face or react, so their saturation is unsure, and a real face may go on reacting.", "rev-vdW-DF2": 698.0, "r²SCAN+rVV10": 723.0, "optB88-vdW": 648.0, "RPBE": 598.0}, {"member": "Ti(CH3CH(CH3)O)4", "note": "No temperature can be given in rev-vdW-DF2, r²SCAN+rVV10, optB88-vdW and RPBE. The precursor's carbon has no sink in the model's main runs, so any that stays shuts the face, and limits the growth by assumption. A lack of deposition by the precursor alone, or a window's upper end, is therefore no sign that it's stable. In the other limit, if its carbon can also become graphite with no barrier, which may be too easy, the precursor alone still stops up to 650 °C in rev-vdW-DF2. Other residues, or fragments that don't reach bare C, can still shut the face, so that is no sign of stability either."}, {"member": "Ti(N(CH3)2)2Cl2", "note": "With shared crowding, 598 K. Any metal from the precursor by itself grows at this compound face's rates, though it would soon cover the face, so such growth may be false. The precursor's carbon has no sink in the model's main runs, so any that stays shuts the face, and limits the growth by assumption. A lack of deposition by the precursor alone, or a window's upper end, is therefore no sign that it's stable. In the other limit, if its carbon can also become graphite with no barrier, which may be too easy, the precursor alone first goes on depositing at 300 °C in rev-vdW-DF2. Only bare C atoms and chains become graphite, so any other fragments can jam the face, and delay that by over 100 K.", "rev-vdW-DF2": 573.0, "r²SCAN+rVV10": 623.0, "optB88-vdW": 598.0, "RPBE": 673.0}, {"member": "Ti(N(CH3)2)4", "note": "No temperature can be given in rev-vdW-DF2, r²SCAN+rVV10, optB88-vdW and RPBE. The precursor's carbon has no sink in the model's main runs, so any that stays shuts the face, and limits the growth by assumption. A lack of deposition by the precursor alone, or a window's upper end, is therefore no sign that it's stable. In the other limit, if its carbon can also become graphite with no barrier, which may be too easy, the precursor alone still stops up to 650 °C in rev-vdW-DF2. Other residues, or fragments that don't reach bare C, can still shut the face, so that is no sign of stability either."}, {"member": "TiCpCl3", "note": "No temperature can be given in rev-vdW-DF2, r²SCAN+rVV10, optB88-vdW and RPBE. The precursor's carbon has no sink in the model's main runs, so any that stays shuts the face, and limits the growth by assumption. A lack of deposition by the precursor alone, or a window's upper end, is therefore no sign that it's stable. In the other limit, if its carbon can also become graphite with no barrier, which may be too easy, the precursor alone still stops up to 650 °C in rev-vdW-DF2. Other residues, or fragments that don't reach bare C, can still shut the face, so that is no sign of stability either."}], "agreement": {"margin": 25.0, "all methods but RPBE": {"on_each_member's_sign": {"agree": 2, "disagree": 0}, "on_each_pair's_order": {"agree": 1, "disagree": 0}}, "all methods": {"on_each_member's_sign": {"agree": 2, "disagree": 0}, "on_each_pair's_order": {"agree": 0, "disagree": 1}}, "r²SCAN+rVV10 against rev-vdW-DF2": {"on_each_member's_sign": {"agree": 2, "disagree": 0}, "on_each_pair's_order": {"agree": 1, "disagree": 0}, "mean_difference": 37.5, "mean_absolute_difference_as_percent_of_the_mean_size": 5.9, "mean_absolute_difference_in_changes_between_members_as_percent_of_their_mean_size": 20.0}, "optB88-vdW against rev-vdW-DF2": {"on_each_member's_sign": {"agree": 2, "disagree": 0}, "on_each_pair's_order": {"agree": 1, "disagree": 0}, "mean_difference": -12.5, "mean_absolute_difference_as_percent_of_the_mean_size": 5.9, "mean_absolute_difference_in_changes_between_members_as_percent_of_their_mean_size": 60.0}, "RPBE against rev-vdW-DF2": {"on_each_member's_sign": {"agree": 2, "disagree": 0}, "on_each_pair's_order": {"agree": 0, "disagree": 1}, "mean_difference": 0.0, "mean_absolute_difference_as_percent_of_the_mean_size": 15.7, "mean_absolute_difference_in_changes_between_members_as_percent_of_their_mean_size": 160.0}}}, {"quantity": "the width of the film's window of self-limited growth up to 400 °C, in K (25 for each temperature in it)", "methods_and_checks": ["Our own mean-field simulations of thermal ALD on one face of the film, every 25 °C from 50 to 650 °C, with rate constants from plane-wave DFT: rev-vdW-DF2's structures and vibrations, and each functional's single points. Doses are 10 Pa of the precursor for 2 s and 100 Pa of each co-reactant for 10 s. optB88-vdW is close kin to rev-vdW-DF2, and RPBE has no dispersion, which can give a molecule a false barrier to landing. The model has only the film's own surface and buries free carbon only where a quantity says so, so it can miss the decomposition that ends a real window. It assumes that by-products never return, so that an uphill cycle can run, that a dose of Si or B limits itself, and that just one layer of a compound film can react in a cycle, and mixes freely. It also assumes that H and a co-reactant's own species don't crowd the precursor's, though in DFT's layers they do. Many windows rest on that, so a note gives rev-vdW-DF2's value with shared crowding where it differs. Each cycle has its own list of steps, whose choice can change a carbon-bearing precursor's growth hundreds of times, and decide whether there is any. A full layer can jam, since a step's products need their whole size in it, which can give a false lack of growth. Growth can be very sensitive to those sizes: making one residue 7% smaller cut one cycle's a hundredfold, and giving fragments that differ only in H their own sizes, in place of one, moved some onsets by over 200 K, in several functionals alike. Growth counts as the film's where it's near its composition, the precursor doesn't go on depositing with its residues, and no one foreign solid stays favoured, with over one atom a nm² of its foreign elements on the face, through all the doses (in unlimited growth, the precursor's) of the last cycle, or of most of the last ones where they swing. One usually is after some dose, so a real film may be impure. Growth doesn't count as self-limited where a longer dose of the precursor, or of a co-reactant with Al or Zn, was found to raise the deposit steeply, to several layers. All four functionals put every checked deposition from a halide, a carbonyl or RuO4 too far uphill, by about half of its enthalpy's mean size, so a lack of growth, or etching, may be false even where they agree. This model missed our pass mark against published processes (70% of each outcome right, and temperatures within 50 K, better than guessing their median and 75% in order). So did an earlier version, whose cases guided its changes. It ran at its own doses, on flat faces, and is fitted to no case, but wasn't built blind to any. Growth counted, self-limited or not, at any temperature that the paper tried, unless one foreign solid stayed favoured. The figures are rev-vdW-DF2's. Its new cases are too few for a pass. Of 6 processes that grew the metal, it grew it in 3, but all of those are just old cases with one more dose. In 6 that grew an oxide or a nitride, it grew no metal, but nothing else either. For 7 precursors, its temperatures of decomposition were a mean 219 K from the published ones (42% of the absolute temperature; +162 K with its sign), or 120 K (23%; +40 K) if their carbon can become graphite, against 85 K for guessing their median. Many of the published ones are only upper bounds, and one is disputed. On the old cases, which are no test of the changes, it grew the metal in 19 of the 24 that did (RPBE in 4, and rev-vdW-DF2 in 2 if every adsorbate crowds every other), and wrongly in 3 of the 11 that didn't. It was off by 78 K (16%; +58 K) in 18 lowest reported temperatures of growth, against 47 K for guessing, and by 267 K (50%; +255 K) in 8 of decomposition, or 126 K (24%; +37 K) with graphite, against 86 K. Temperatures outside 50 to 650 °C count as those ends, and without graphite 9 of the 15 precursors didn't decompose below 650 °C. Most of the processes that grew the metal burn the ligands of Ru, Rh or Ir, and none confirms the model's growth from a chloride, or of a silicide or an aluminide. The model also missed our pass mark on published processes for Co, Cu, Ni, Pt, W and four nitrides, with no silicide or aluminide among them. They were listed beforehand, but the model was then changed after runs on closely related cycles, and a few weren't calculated. In rev-vdW-DF2 it grew the metal in 13 of 15 that did (7 if every adsorbate crowds every other, and 4 in RPBE), though two of those were only a Cu precursor's own decomposition. The count stayed at 13 until more of nitrogen's steps were added, which made it 14, but that came after these results had been seen, so the gain is no test. It grew the metal in just 2 of 12 more that had been set aside as poorer tests. It grew a conducting nitride in 2 of 10 that did, and only from 450 °C. Of 28 that gave an oxide, another nitride or nothing, it wrongly grew the conductor in 11 (4 with that crowding), and nothing in 14. With O₂ or O₃ as the only co-reactant, all 12 processes of Co, Cu, Ni and W really gave oxides, but it gave the metal in 7. It was off by a mean 122 K (23% of the absolute temperature; +89 K with its sign) in 11 lowest reported temperatures of growth, most of all on the nitrides, against 79 K for guessing their median. In 11 temperatures of decomposition, many only bounds and none on Cu or Ni, it was off by 264 K (51%; +264 K), or 135 K (26%; +84 K) with graphite, against 66 K. Those figures count as 650 °C the 2 that didn't grow below that, and the 7 that didn't decompose (1 with graphite)."], "members": [{"member": "Ti(C6H6)2", "note": "Any metal from the precursor by itself grows at this compound face's rates, though it would soon cover the face, so such growth may be false. The precursor's carbon has no sink in the model's main runs, so any that stays shuts the face, and limits the growth by assumption. A lack of deposition by the precursor alone, or a window's upper end, is therefore no sign that it's stable. In the other limit, if its carbon can also become graphite with no barrier, which may be too easy, the precursor alone still stops up to 650 °C in rev-vdW-DF2. Other residues, or fragments that don't reach bare C, can still shut the face, so that is no sign of stability either. In RPBE the equations couldn't be integrated at some temperatures up to 400 °C, which count as giving no growth. At 175 and 250 to 275 °C in RPBE the cycles don't settle, but swing, and their mean is given. Such swings need the model's uniform layer, and may not be real. In rev-vdW-DF2 at 275 to 400 °C a dose converts or removes nearly all of the main solid in the one layer within reach, so with a deeper reach it might go on.", "rev-vdW-DF2": 0.0, "r²SCAN+rVV10": 0.0, "optB88-vdW": 0.0, "RPBE": 0.0}, {"member": "Ti(CH3)2Cp2", "note": "The precursor's carbon has no sink in the model's main runs, so any that stays shuts the face, and limits the growth by assumption. A lack of deposition by the precursor alone, or a window's upper end, is therefore no sign that it's stable. In the other limit, if its carbon can also become graphite with no barrier, which may be too easy, the precursor alone still stops up to 650 °C in rev-vdW-DF2. Other residues, or fragments that don't reach bare C, can still shut the face, so that is no sign of stability either. In RPBE the equations couldn't be integrated at some temperatures up to 400 °C, which count as giving no growth. At 175 and 250 to 275 °C in RPBE the cycles don't settle, but swing, and their mean is given. Such swings need the model's uniform layer, and may not be real. In rev-vdW-DF2 at 275 to 400 °C a dose converts or removes nearly all of the main solid in the one layer within reach, so with a deeper reach it might go on.", "rev-vdW-DF2": 0.0, "r²SCAN+rVV10": 0.0, "optB88-vdW": 0.0, "RPBE": 0.0}, {"member": "Ti(CH3)Cl3", "note": "Any metal from the precursor by itself grows at this compound face's rates, though it would soon cover the face, so such growth may be false. The precursor's carbon has no sink in the model's main runs, so any that stays shuts the face, and limits the growth by assumption. A lack of deposition by the precursor alone, or a window's upper end, is therefore no sign that it's stable. In the other limit, if its carbon can also become graphite with no barrier, which may be too easy, the precursor alone first goes on depositing at 425 °C in rev-vdW-DF2. Only bare C atoms and chains become graphite, so any other fragments can jam the face, and delay that by over 100 K. TiCl3 leaves as fast as its vapour pressure in the model allows at 200 °C in r²SCAN+rVV10. That rate is an upper bound, and the pressure can be several powers of ten off, so any etching, onset or end of growth there is unsure. Up to 400 °C the film is etched as TiCl4 in only some functionals (350 to 375 °C in rev-vdW-DF2; 300 to 400 °C in optB88-vdW; 150 to 400 °C in RPBE), so that may be their error. Near or below the simulated amounts of C*, DFT's layers rebuild the face or react, so their saturation is unsure, and a real face may go on reacting.", "rev-vdW-DF2": 0.0, "r²SCAN+rVV10": 0.0, "optB88-vdW": 0.0, "RPBE": 0.0}, {"member": "Ti(CH3CH(CH3)O)4", "note": "The precursor's carbon has no sink in the model's main runs, so any that stays shuts the face, and limits the growth by assumption. A lack of deposition by the precursor alone, or a window's upper end, is therefore no sign that it's stable. In the other limit, if its carbon can also become graphite with no barrier, which may be too easy, the precursor alone still stops up to 650 °C in rev-vdW-DF2. Other residues, or fragments that don't reach bare C, can still shut the face, so that is no sign of stability either. At 175 and 250 to 275 °C in RPBE the cycles don't settle, but swing, and their mean is given. Such swings need the model's uniform layer, and may not be real. In rev-vdW-DF2 at 275 to 400 °C a dose converts or removes nearly all of the main solid in the one layer within reach, so with a deeper reach it might go on.", "rev-vdW-DF2": 0.0, "r²SCAN+rVV10": 0.0, "optB88-vdW": 0.0, "RPBE": 0.0}, {"member": "Ti(N(CH3)2)2Cl2", "note": "Any metal from the precursor by itself grows at this compound face's rates, though it would soon cover the face, so such growth may be false. The precursor's carbon has no sink in the model's main runs, so any that stays shuts the face, and limits the growth by assumption. A lack of deposition by the precursor alone, or a window's upper end, is therefore no sign that it's stable. In the other limit, if its carbon can also become graphite with no barrier, which may be too easy, the precursor alone first goes on depositing at 300 °C in rev-vdW-DF2. Only bare C atoms and chains become graphite, so any other fragments can jam the face, and delay that by over 100 K. In rev-vdW-DF2 at 250 to 400 °C a dose converts or removes nearly all of the main solid in the one layer within reach, so with a deeper reach it might go on.", "rev-vdW-DF2": 0.0, "r²SCAN+rVV10": 0.0, "optB88-vdW": 0.0, "RPBE": 0.0}, {"member": "Ti(N(CH3)2)4", "note": "The precursor's carbon has no sink in the model's main runs, so any that stays shuts the face, and limits the growth by assumption. A lack of deposition by the precursor alone, or a window's upper end, is therefore no sign that it's stable. In the other limit, if its carbon can also become graphite with no barrier, which may be too easy, the precursor alone still stops up to 650 °C in rev-vdW-DF2. Other residues, or fragments that don't reach bare C, can still shut the face, so that is no sign of stability either. At 175 and 250 to 275 °C in RPBE the cycles don't settle, but swing, and their mean is given. Such swings need the model's uniform layer, and may not be real. In rev-vdW-DF2 at 275 to 400 °C a dose converts or removes nearly all of the main solid in the one layer within reach, so with a deeper reach it might go on.", "rev-vdW-DF2": 0.0, "r²SCAN+rVV10": 0.0, "optB88-vdW": 0.0, "RPBE": 0.0}, {"member": "TiCl4", "note": "In rev-vdW-DF2 at 250 to 400 °C a dose converts or removes nearly all of the main solid in the one layer within reach, so with a deeper reach it might go on.", "rev-vdW-DF2": 0.0, "r²SCAN+rVV10": 0.0, "optB88-vdW": 0.0, "RPBE": 0.0}, {"member": "TiCpCl3", "note": "The precursor's carbon has no sink in the model's main runs, so any that stays shuts the face, and limits the growth by assumption. A lack of deposition by the precursor alone, or a window's upper end, is therefore no sign that it's stable. In the other limit, if its carbon can also become graphite with no barrier, which may be too easy, the precursor alone still stops up to 650 °C in rev-vdW-DF2. Other residues, or fragments that don't reach bare C, can still shut the face, so that is no sign of stability either. In rev-vdW-DF2 at 250 to 400 °C a dose converts or removes nearly all of the main solid in the one layer within reach, so with a deeper reach it might go on.", "rev-vdW-DF2": 0.0, "r²SCAN+rVV10": 0.0, "optB88-vdW": 0.0, "RPBE": 0.0}, {"member": "TiF4", "note": "TiF3 leaves as fast as its vapour pressure in the model allows at 375 to 475 °C in r²SCAN+rVV10; 325 to 350 °C in optB88-vdW. That rate is an upper bound, and the pressure can be several powers of ten off, so any etching, onset or end of growth there is unsure. At 175 and 250 to 275 °C in RPBE the cycles don't settle, but swing, and their mean is given. Such swings need the model's uniform layer, and may not be real. In rev-vdW-DF2 at 275 to 400 °C a dose converts or removes nearly all of the main solid in the one layer within reach, so with a deeper reach it might go on.", "rev-vdW-DF2": 0.0, "r²SCAN+rVV10": 0.0, "optB88-vdW": 0.0, "RPBE": 0.0}, {"member": "TiI4", "note": "In RPBE the equations couldn't be integrated at some temperatures up to 400 °C, which count as giving no growth. At 175 and 250 to 275 °C in RPBE the cycles don't settle, but swing, and their mean is given. Such swings need the model's uniform layer, and may not be real. In rev-vdW-DF2 at 275 to 400 °C a dose converts or removes nearly all of the main solid in the one layer within reach, so with a deeper reach it might go on.", "rev-vdW-DF2": 0.0, "r²SCAN+rVV10": 0.0, "optB88-vdW": 0.0, "RPBE": 0.0}], "agreement": {"margin": 25.0, "all methods but RPBE": {"on_each_member's_sign": {"agree": 0, "disagree": 0, "too_close_to_tell": 10}, "on_each_pair's_order": {"agree": 0, "disagree": 0, "too_close_to_tell": 45}}, "all methods": {"on_each_member's_sign": {"agree": 0, "disagree": 0, "too_close_to_tell": 10}, "on_each_pair's_order": {"agree": 0, "disagree": 0, "too_close_to_tell": 45}}, "r²SCAN+rVV10 against rev-vdW-DF2": {"on_each_member's_sign": {"agree": 0, "disagree": 0, "too_close_to_tell": 10}, "on_each_pair's_order": {"agree": 0, "disagree": 0, "too_close_to_tell": 45}, "mean_difference": 0.0, "mean_absolute_difference_as_percent_of_the_mean_size": null, "mean_absolute_difference_in_changes_between_members_as_percent_of_their_mean_size": null}, "optB88-vdW against rev-vdW-DF2": {"on_each_member's_sign": {"agree": 0, "disagree": 0, "too_close_to_tell": 10}, "on_each_pair's_order": {"agree": 0, "disagree": 0, "too_close_to_tell": 45}, "mean_difference": 0.0, "mean_absolute_difference_as_percent_of_the_mean_size": null, "mean_absolute_difference_in_changes_between_members_as_percent_of_their_mean_size": null}, "RPBE against rev-vdW-DF2": {"on_each_member's_sign": {"agree": 0, "disagree": 0, "too_close_to_tell": 10}, "on_each_pair's_order": {"agree": 0, "disagree": 0, "too_close_to_tell": 45}, "mean_difference": 0.0, "mean_absolute_difference_as_percent_of_the_mean_size": null, "mean_absolute_difference_in_changes_between_members_as_percent_of_their_mean_size": null}}}]}